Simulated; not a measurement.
{"material": "P6/mmm YCu₅(0001) on R-3m GeSb₂Te₄(0001)", "family": "metals on semiconductors and insulators", "design": {"substrate": "GeSb2Te4", "film": "YCu5", "fit": 1}, "method": "One abrupt interface between two stoichiometric slabs in vacuum, at 0 K, with the film strained to the substrate. Indices are on the axes of each space group's standard setting. Each crystal was relaxed beforehand in r²SCAN+rVV10 in VASP. The learned potential PET-MAD ranked its faces and endings, and with D3 chose the arrangement, and but for magnetic metals and some other magnets set the film's thinning and inner displacements and each slab's far face, which DFT holds as they are. r²SCAN+rVV10 in our DFT code (PAW, 480 eV, dipole correction) relaxed up to 6 Å on each side of the interface, and the same atoms of each slab alone, for up to three pairs of endings. The values are those of the pair with the highest work of separation less the cost of its two cuts, which is the potential's less what the bare slabs gain in DFT. Band edges are those of the unstrained bulk crystals in HSE06, plus any spin–orbit shift, lined up by the atoms' potentials in each slab's middle, and followed to the interface along any field there. The spin–orbit shifts of GeSb₂Te₄ are HSE06's own, on that build. They're how far the whole zone's edges move, against the mean potential, when the coupling is turned on.", "check_against_measurements": {"summary": "The barriers were compared with published measurements on 249 pairs, whatever face was measured and with a pair's two barriers related by its measured gap, and were 0.45 eV off for electrons and 0.53 for holes (root mean square), with the largest misses on wide gaps. Their differences between two substrates under one metal beat predicting none, though for electrons only narrowly without the gaps of over 5 eV, but those between two metals on one substrate didn't: they were 0.44 eV off against 0.38, though 70% of those measured at 0.2 eV or more had the right sign. The works were compared with those of 62 pairs, mostly from liquid drops on ceramics or glass and then raised by 28% (the median by which the solid metals' calculated surface energies exceed their liquids' measured surface tensions), and were 0.76 J/m² too high on average, most of all on nitrides, SiC and diamond, and their differences were worse than predicting none (1.04 against 0.54 J/m²). The dipole is unchecked. Where two metals' barriers were calculated to differ by 0.65 eV or more, the measured difference was typically a third of that, so a ranking of metals is the calculation's, and may not hold in real contacts. The 25 electron barriers that were calculated at 0.6 eV or less, with 1.5 eV or more for holes, were 0.5 eV too low on average. About a fifth of the library was added after this comparison: most of its magnets, ordered alloys and semimetals, every crystal of over 24 atoms, and those with Pr, Nd or a noble gas. Eleven electron barriers with those metals, seven of them Cr's, were then 0.77 eV off, or 0.43 without Cr on BN, which was 2.2 eV too low. Three more were stopped unfinished.", "properties": {"electron barrier": {"bar": "missed, with an error in a change of substrate of 0.63 eV, against a bar of 0.40 and 1.31 for predicting no change", "least_change_taken_as_resolved": "0.65 eV"}, "hole barrier": {"bar": "missed, with an error in a change of substrate of 0.80 eV, against a bar of 0.40 and 1.71 for predicting no change", "least_change_taken_as_resolved": "0.8 eV"}}, "failed": {"a barrier's change between two metals on one substrate": "an error of 0.44 eV, against a bar of 0.40 and 0.38 for predicting no change", "work of separation": "an error in a change of 1.04 J/m², against a bar of 0.45 and 0.54 for predicting no change"}}, "known_limit": "Against measurements of liquid metals on crystals with a gap, this method's works of separation did worse than predicting no change. They are those of ideal, clean faces, and can be many times the measured ones, above all on diamond, SiC and nitrides. Our DFT code often warns that a k-mesh, which is shifted off Γ, lacks the crystal's symmetry. For 107 bulk crystals with that warning, the HSE06 gaps were within 0.1 eV of VASP's. Its effect on the slabs is untested.", "warnings": ["GeSb₂Te₄ is a small ordered cell, which stands for a crystal whose mixed atoms are usually disordered. Its gap and band edges may differ from a random one's by a few tenths of an eV.", "Nothing tests how far the two crystals would react in time, or whether this interface could be grown. Other faces, endings or oxygen contents can give very different values."], "caution": "Some of these results are doubtful; see the notes after them.", "substrate": {"formula": "GeSb2Te4", "space_group": "R-3m", "lattice_lengths_A": [4.26, 4.26, 41.25], "face": "(0001)", "cells_in_the_ending": 1, "outer_planes_before_relaxing": "Te, Sb at 1.7 Å", "on_the_relaxed_bare_face": "each element's outermost atom lies at a depth of 0.0 Å for Te, 1.7 Å for Sb and 5.4 Å for Ge", "hse06_gap_eV": 0.12, "r2scan_rvv10_gap_without_spin_orbit_coupling_eV": 0.31, "spin_orbit_coupling_included": true, "bare_ionisation_energy_eV": 4.61, "bare_electron_affinity_eV": 4.48}, "film": {"formula": "YCu5", "space_group": "P6/mmm", "lattice_lengths_A": [4.995, 4.995, 4.01], "face": "(0001)", "cells_in_the_ending": 1, "outer_planes_before_relaxing": "Cu₃, YCu₂ at 2.0 Å", "on_the_relaxed_bare_face": "each element's outermost atom lies at a depth of 0.0 Å for Cu and 1.9 Å for Y", "note": "The lattice lengths are the unstrained crystal's, and the bare levels the strained film's.", "bare_work_function_eV": 4.62}, "fit": "3 cells of YCu₅(0001) on 4 of GeSb₂Te₄(0001), with [01-10] along [1-210], in 62.9 Å² and 110 atoms; the film is strained by −1.5% and −1.5% in the plane and +1.4% along its normal", "values": {"electron_barrier_eV": -0.07, "hole_barrier_eV": 0.19, "work_of_separation_J_per_m2": 1.5, "shortest_distance_across_A": 2.55, "interface_dipole_eV": 0.21}, "standard_errors": {"electron_barrier_eV": 0.07, "hole_barrier_eV": 0.07, "interface_dipole_eV": 0.07}, "definitions": {"electron_barrier_eV": "The substrate's conduction edge less the Fermi level.", "hole_barrier_eV": "The Fermi level less the substrate's valence edge.", "work_of_separation_J_per_m2": "The energy to part the interface into two relaxed slabs, with the film still strained.", "shortest_distance_across_A": "The shortest distance between an atom of the substrate and one of the film.", "interface_dipole_eV": "How far joining raises the film's levels against the substrate's, from where a common vacuum level puts them.", "standard_errors": "Rough allowances for tied endings, a field in a slab, charge in r²SCAN's bands or a semimetal's gap on the k-mesh. They aren't statistical, and leave out the method's own error."}, "search": ["the learned potential PET-MAD, with D3's dispersion, relaxed 32 placings of 2 pairs of endings, and has a work of separation of 1.58 J/m² for this one", "GeSb₂Te₄ ends, before relaxing and in one cell of its face, in Te, Sb at 1.7 Å", "YCu₅ ends, before relaxing and in one cell of its face, in Cu₃, YCu₂ at 2.0 Å"], "other_endings": null, "bonding": "shortest distance across 2.55 Å (Cu–Sb, the film's atom first); contacts within 1.17 times their covalent radii and 0.7 Å of both atoms' shortest: Cu–Sb 1.6 per nm² at 2.55 Å, Cu–Te 25.5 per nm² at 2.58–2.93 Å, Y–Te 3.2 per nm² at 3.16–3.23 Å", "structure": {"cell_A": [[8.52, 0.0, 0.0], [-4.26, 7.378, 0.0], [0.0, 0.0, 50.4]], "symbols": "Te Sb Te Ge Te Sb Te Te Sb Te Ge Te Sb Te Te Sb Te Ge Te Sb Te Te Sb Te Ge Te Sb Te Te Sb Te Ge Te Sb Te Te Sb Te Ge Te Sb Te Te Sb Te Ge Te Sb Te Te Sb Te Ge Te Sb Te Y Cu Cu Cu Cu Cu Y Cu Cu Cu Cu Cu Y Cu Cu Cu Cu Cu Y Cu Cu Cu Cu Cu Y Cu Cu Cu Cu Cu Y Cu Cu Cu Cu Cu Y Cu Cu Cu Cu Cu Y Cu Cu Cu Cu Cu Y Cu Cu Cu Cu Cu", "substrate_atoms": 56, "positions_from_the_learned_potential_A": [[0.0, 2.46, 6.82], [2.14, 1.23, 8.52], [0.0, 0.0, 10.53], [-0.0, 2.46, 12.19], [2.13, 1.23, 13.88], [2.13, 3.69, 15.89], [-0.0, 2.46, 17.59], [2.13, 1.23, 20.54], [0.0, 0.0, 22.24], [0.0, 2.46, 24.25], [2.13, 1.23, 25.94], [2.1, 3.68, 27.57], [-0.64, 2.09, 29.88], [1.9, 1.45, 31.1], [-2.13, 6.15, 6.82], [0.01, 4.92, 8.52], [-2.13, 3.69, 10.53], [-2.13, 6.15, 12.19], [-0.0, 4.92, 13.88], [-0.0, 7.38, 15.89], [-2.13, 6.15, 17.59], [-0.0, 4.92, 20.54], [-2.13, 3.69, 22.24], [-2.13, 6.15, 24.25], [-0.0, 4.92, 25.94], [4.25, 0.0, 27.63], [-1.96, 6.23, 29.41], [0.03, 4.62, 31.13], [4.26, 2.46, 6.82], [6.4, 1.23, 8.52], [4.26, 0.0, 10.53], [4.26, 2.46, 12.19], [6.39, 1.23, 13.88], [6.39, 3.69, 15.89], [4.26, 2.46, 17.59], [6.39, 1.23, 20.54], [4.26, 0.0, 22.24], [4.26, 2.46, 24.25], [6.39, 1.23, 25.94], [-2.12, 3.71, 27.6], [3.94, 3.14, 29.76], [5.25, 0.65, 32.16], [2.13, 6.15, 6.82], [4.27, 4.92, 8.52], [2.13, 3.69, 10.53], [2.13, 6.15, 12.19], [4.26, 4.92, 13.88], [4.26, 7.38, 15.89], [2.13, 6.15, 17.59], [4.26, 4.92, 20.54], [2.13, 3.69, 22.24], [2.13, 6.15, 24.25], [4.26, 4.92, 25.94], [-4.25, 7.38, 27.61], [2.46, 5.64, 29.69], [5.08, 5.48, 32.24], [5.16, 0.61, 43.41], [-0.52, 5.53, 43.58], [2.32, 0.61, 43.58], [0.9, 0.62, 41.54], [-1.23, 4.3, 41.54], [-1.23, 6.76, 41.54], [5.16, 0.61, 39.5], [-0.52, 5.53, 39.51], [2.32, 0.61, 39.51], [0.9, 0.62, 37.51], [-1.23, 4.3, 37.51], [-1.23, 6.76, 37.51], [5.17, 0.62, 35.29], [-0.51, 5.53, 35.52], [2.32, 0.63, 35.52], [0.9, 0.6, 33.45], [-1.24, 4.31, 33.46], [-1.21, 6.77, 33.5], [0.9, 3.07, 43.41], [8.0, 0.62, 43.58], [6.58, 3.07, 43.58], [5.16, 3.08, 41.54], [3.03, 6.76, 41.54], [7.29, 1.84, 41.54], [0.9, 3.07, 39.5], [8.0, 0.61, 39.51], [6.58, 3.07, 39.51], [5.16, 3.07, 37.49], [3.03, 6.77, 37.49], [7.3, 1.84, 37.5], [0.9, 3.08, 35.2], [8.03, 0.62, 35.49], [6.6, 3.09, 35.49], [5.16, 3.05, 33.46], [3.03, 6.76, 33.46], [7.29, 1.84, 33.44], [5.16, 5.53, 43.41], [3.74, 3.08, 43.58], [2.32, 5.53, 43.58], [0.9, 5.54, 41.54], [3.03, 1.84, 41.54], [3.03, 4.3, 41.54], [5.16, 5.53, 39.5], [3.74, 3.07, 39.51], [2.32, 5.53, 39.51], [0.9, 5.53, 37.52], [3.03, 1.84, 37.52], [3.03, 4.3, 37.5], [5.16, 5.53, 35.37], [3.72, 3.04, 35.51], [2.29, 5.53, 35.51], [0.9, 5.53, 33.46], [3.03, 1.84, 33.46], [3.03, 4.3, 33.51]], "relaxed_positions_A": [[0.0, 2.46, 6.82], [2.14, 1.23, 8.52], [0.0, 0.0, 10.53], [0.0, 2.46, 12.19], [2.13, 1.23, 13.88], [2.13, 3.69, 15.89], [0.0, 2.46, 17.59], [2.13, 1.23, 20.54], [0.0, 0.0, 22.24], [0.0, 2.46, 24.25], [2.13, 1.23, 25.94], [2.08, 3.66, 27.58], [-0.7, 2.1, 31.09], [2.1, 1.49, 31.14], [-2.13, 6.15, 6.82], [0.01, 4.92, 8.52], [-2.13, 3.69, 10.53], [-2.13, 6.15, 12.19], [0.0, 4.92, 13.88], [0.0, 7.38, 15.89], [-2.13, 6.15, 17.59], [0.0, 4.92, 20.54], [-2.13, 3.69, 22.24], [-2.13, 6.15, 24.25], [0.0, 4.92, 25.94], [4.29, 0.02, 27.63], [-1.98, 6.26, 29.32], [0.19, 4.81, 31.16], [4.26, 2.46, 6.82], [6.4, 1.23, 8.52], [4.26, 0.0, 10.53], [4.26, 2.46, 12.19], [6.39, 1.23, 13.88], [6.39, 3.69, 15.89], [4.26, 2.46, 17.59], [6.39, 1.23, 20.54], [4.26, 0.0, 22.24], [4.26, 2.46, 24.25], [6.39, 1.23, 25.94], [-2.11, 3.72, 27.61], [4.09, 3.21, 29.64], [5.2, 0.58, 32.34], [2.13, 6.15, 6.82], [4.27, 4.92, 8.52], [2.13, 3.69, 10.53], [2.13, 6.15, 12.19], [4.26, 4.92, 13.88], [4.26, 7.38, 15.89], [2.13, 6.15, 17.59], [4.26, 4.92, 20.54], [2.13, 3.69, 22.24], [2.13, 6.15, 24.25], [4.26, 4.92, 25.94], [-4.2, 7.39, 27.57], [2.62, 5.74, 29.6], [4.98, 5.39, 32.26], [5.1, 0.55, 43.54], [-0.58, 5.47, 43.7], [2.26, 0.55, 43.71], [0.85, 0.56, 41.67], [-1.28, 4.24, 41.67], [-1.28, 6.7, 41.67], [5.11, 0.55, 39.63], [-0.57, 5.47, 39.64], [2.27, 0.55, 39.64], [0.85, 0.56, 37.63], [-1.29, 4.24, 37.63], [-1.29, 6.7, 37.61], [5.11, 0.56, 35.5], [-0.56, 5.44, 35.62], [2.25, 0.58, 35.62], [0.85, 0.56, 33.5], [-1.29, 4.24, 33.52], [-1.31, 6.68, 33.64], [0.84, 3.01, 43.54], [7.94, 0.56, 43.7], [6.52, 3.01, 43.71], [5.11, 3.02, 41.67], [2.98, 6.7, 41.67], [7.24, 1.78, 41.67], [0.85, 3.01, 39.63], [7.95, 0.56, 39.64], [6.53, 3.01, 39.64], [5.1, 3.02, 37.61], [2.98, 6.7, 37.61], [7.23, 1.78, 37.61], [0.84, 3.01, 35.36], [7.96, 0.56, 35.61], [6.55, 3.03, 35.61], [5.11, 3.0, 33.58], [2.99, 6.7, 33.59], [7.29, 1.81, 33.57], [5.1, 5.47, 43.54], [3.68, 3.02, 43.7], [2.26, 5.47, 43.71], [0.85, 5.48, 41.67], [2.98, 1.78, 41.67], [2.98, 4.24, 41.67], [5.11, 5.47, 39.63], [3.69, 3.01, 39.64], [2.27, 5.47, 39.64], [0.85, 5.48, 37.63], [2.97, 1.79, 37.63], [2.97, 4.24, 37.61], [5.11, 5.47, 35.48], [3.66, 2.99, 35.61], [2.24, 5.48, 35.61], [0.84, 5.48, 33.57], [2.98, 1.77, 33.57], [2.97, 4.23, 33.59]], "largest_force_eV_per_A": 0.028}, "notes_on_the_results": {"warnings": ["Spin–orbit coupling may close or invert GeSb₂Te₄'s gap, so its edges may be out by a few tenths of an eV.", "A negative barrier's size isn't reliable, since the edges were corrected after the charge had settled, and the k-mesh misses the band's extremum. It means that there is little or no barrier, and that the other is about the gap.", "The joined cell has rearranged, moving an atom of Te in GeSb₂Te₄ by 1.7 Å, and another search could end elsewhere.", "The crystals have begun to react or mix, and the values include that. These atoms have lost at least half of their shortest bonds to their own crystal, and are bonded to the other: 1 Sb of GeSb₂Te₄ (from Te to Cu) and 1 Te of GeSb₂Te₄ (from Sb to Cu).", "The comparison with measurements had no search of the whole zone, and took every spin–orbit shift from r²SCAN, so it doesn't test how the edges of GeSb₂Te₄ are found here."], "why_null": "Values of other_endings that aren't known to be sound are left out."}, "run_times": ["structure search with the learned potential PET-MAD and D3 (110 atoms): 121 s on 16 vCPUs (Intel Xeon).", "r²SCAN+rVV10 potentials and edges of a bulk crystal in our DFT code (7 atoms): 18 s on 16 vCPUs (Intel Xeon).", "HSE06 band edges of a bulk crystal in our DFT code (7 atoms): 31 s on 16 vCPUs (AMD EPYC).", "r²SCAN+rVV10 relaxation of a slab in our DFT code, 5 runs (54 to 110 atoms): 27 to 912 s each on 16 vCPUs (Intel Xeon).", "r²SCAN+rVV10 single point of a slab in our DFT code, 5 runs (54 to 110 atoms): 46 to 288 s each on 16 vCPUs (AMD EPYC, Intel Xeon).", "HSE06 band edges of GeSb₂Te₄, at listed points and over the zone, in our DFT code (7 atoms): 35 s on 16 vCPUs (Intel Xeon).", "HSE06 band edges of GeSb₂Te₄ over the zone, without and with spin–orbit coupling, each started from r²SCAN, in our DFT code (7 atoms): 131 s on 16 vCPUs (Intel Xeon)."]}